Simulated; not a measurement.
{"property": "nucleation of a metal on a surface: a small cluster, flat against heaped", "metal": "Au", "atoms": 4, "substrate": "bare tetragonal W₂N(001), of the β-Mo₂N type", "series": ["Au clusters on bare tetragonal W₂N(001), of the β-Mo₂N type, by the number of atoms", "Clusters of 4 atoms on bare tetragonal W₂N(001), of the β-Mo₂N type, by the metal", "Clusters of 4 Au atoms, by the substrate"], "slab": "The slab was cut from the bulk crystal, with 4 atomic layers. The lowest 2 are held at the bulk's places. Its cell has 96 atoms. This ordered crystal is a model of the cubic phase, whose N atoms are disordered. So a structure in which the slab's atoms have moved far can count some of that gain as binding.", "method": "Plane-wave PAW DFT, with a dipole correction, a 3×3 k-mesh and 0.15 eV of Gaussian smearing, from which the energies are extrapolated to none. PBEsol (cutoff 510 eV) chose the structures. r²SCAN+rVV10 (510 eV) and RPBE (510 eV) relaxed those again wherever they give a value, with no wider search. All are on r²SCAN+rVV10's lattice. In the DFT code each final energy had a search for lower electronic states with collinear spins, which doesn't try every magnetic order. There is no spin–orbit, zero-point or thermal term, and no vibrations were calculated. The free atom is in each method's lowest state, which needn't be the real atom's.", "search": "The learned potentials PET-MAD-S v1.6.0 and PET-OMat-S v1.0.0 (with D3) and a third one relaxed 466 random, grown and altered starts, and any that split or came within 4.3 Å of its periodic image was dropped. PBEsol at 450 eV on a 2×2 k-mesh shifted off Γ began to relax 10 of their low structures, and went on with 6, of which 4 had the full settings. A potential also chose some of the relaxations' steps, but every structure here ends on DFT's own forces (at most 0.06 eV/Å, or 0.08 in the other relaxed methods).", "definitions": "A cluster is heaped if an atom sits on top of others, or stands over 1.2 Å above one and clearly further from the slab, so an upright one counts. Any other is called flat, and can be tilted, puckered or even three-dimensional. Either may be a saddle. One under which a bond of the slab has parted counts apart, as reacted. Reactions, alloying and defects weren't searched for. But for their difference, the energies are of the lower of flat and heaped, and a positive binding is a gain.", "known_errors": "This method missed our own marks against measurements. In r²SCAN+rVV10, dimers' binding on metals had a median error of 47% (0.09 eV; always guessing the measured median gives 34%), too strong in 6 of 14, with the right sign in 10 of 11 changes over 0.1 eV. Lone atoms' binding, nearly all on metals, had a median error of 26% (0.53 eV; always guessing the measured median gives 15%), too strong in 21 of 26, with the right sign in 48 of 62 changes over 0.1 eV. Whether the flat cluster of six is the lower gave the observed wetting in 50 of 59 pairs, and wrongly said 'wets' in 9 and 'does not wet' in 0, while guessing that metals alone are wetted gets 50. No nitride, silica or passivated face was among these. A search of twice the effort from another seed, on 25 random pairs of this sort, ended over 0.1 eV lower for 8 of 129 structures and as much higher for 1 (by at most 1.2 eV, or 11% of that one's binding against free atoms). It found 6 forms that the first hadn't, and missed 3. With a denser mesh (and a metal one layer thicker) or a wider sheet, the binding per atom of 12 clusters of four against free atoms moved by at most 0.09 eV (2%). Heaped less flat moved by at most 0.11 eV (10% of its mean size), but for one case whose new search missed the lowest heap, by 2.0 eV.", "doubts": ["Some of these results are doubtful; see the notes after them."], "energies_eV": {"heaped less flat, for the whole cluster (positive if flat is lower)": {"PBEsol": 1.74, "r²SCAN+rVV10": 1.96}, "binding per atom, against lone adatoms": {"PBEsol": -0.11, "r²SCAN+rVV10": -0.04}, "binding of the last atom, against a lone adatom": {"PBEsol": 0.13, "r²SCAN+rVV10": 0.33}, "energy per atom over the bulk metal": {"PBEsol": -0.35, "r²SCAN+rVV10": -0.36}, "binding per atom, against free atoms": {"PBEsol": 4.09, "r²SCAN+rVV10": 4.18}, "binding against two clusters, of 2 and 2 atoms": {"PBEsol": 2.09, "r²SCAN+rVV10": 1.9}}, "agreement_on_the_sign": {"heaped less flat, for the whole cluster (positive if flat is lower)": "all 2 methods agree", "binding per atom, against lone adatoms": "too close to tell, as a value is within 0.04 eV of zero"}, "changes_of_form": ["In RPBE the flat cluster fell apart."], "structures_in_PBEsol": {"surface_cell_ang": [[12.1, 0.0], [0.0, 12.1]], "flat": {"shape": "planar", "raised_atoms": 0, "distances_between_neighbours_ang": [2.92, 3.09, 3.1, 3.14, 3.16], "each_atom's_nearest_in_the_slab_ang": ["W 2.70, W 2.75, N 2.79", "W 2.70, W 2.76, W 2.88, W 2.99", "W 2.70, W 2.75, N 2.80", "W 2.70, W 2.76, W 2.88, W 2.99"], "heights_over_the_clean_slab's_highest_atom_but_H_ang": [1.96, 1.57, 1.96, 1.57], "largest_move_of_a_slab_atom_but_H_ang": 0.42, "bader_charge_e": -1.87, "atoms'_Hirshfeld_moments_muB": [0.0, 0.0, 0.0, 0.0], "moment_of_the_cell_muB": 0.0, "work_function_eV": 4.35, "binding_within_the_cluster_lifted_off_and_frozen_eV": 5.18, "binding_of_that_frozen_cluster_to_the_slab_eV": 11.16, "distance_to_its_periodic_image_ang": 6.6, "atoms_from_its_middle_ang": ["Au 1.46 -0.01 0.20", "Au -0.03 2.73 -0.19", "Au -1.46 0.01 0.19", "Au 0.04 -2.73 -0.19"], "nearest_slab_atoms_ang": ["W -1.64 -1.59 -1.97", "W 1.65 1.59 -1.97", "W -1.52 1.46 -2.14", "W 1.53 -1.46 -2.14", "N 0.00 0.00 -2.19", "W 1.49 -4.46 -1.99", "W -1.48 4.46 -1.99", "W -1.46 -4.52 -2.07", "W 1.47 4.52 -2.07"]}, "heaped": {"shape": "planar", "raised_atoms": 1, "distances_between_neighbours_ang": [2.6, 2.61, 2.64, 2.67], "each_atom's_nearest_in_the_slab_ang": ["W 2.63, W 2.85, W 2.85", "W 2.76", "W 4.91", "W 2.69, W 2.78, W 2.78, W 2.96"], "heights_over_the_clean_slab's_highest_atom_but_H_ang": [1.66, 2.49, 4.22, 1.54], "largest_move_of_a_slab_atom_but_H_ang": 0.1, "bader_charge_e": -1.41, "atoms'_Hirshfeld_moments_muB": [0.0, 0.0, 0.0, 0.0], "moment_of_the_cell_muB": 0.0, "work_function_eV": 4.63, "binding_within_the_cluster_lifted_off_and_frozen_eV": 6.95, "binding_of_that_frozen_cluster_to_the_slab_eV": 7.65, "distance_to_its_periodic_image_ang": 9.3, "atoms_from_its_middle_ang": ["Au 1.42 1.43 -0.81", "Au -0.37 -0.37 0.01", "Au 1.05 1.03 1.74", "Au -2.09 -2.09 -0.94"], "nearest_slab_atoms_ang": ["W 2.61 2.62 -2.84", "W -3.44 -3.44 -2.83", "W -0.43 -0.43 -2.74", "W -3.45 -0.44 -2.72", "W -0.44 -3.44 -2.72", "W -0.36 2.57 -2.72", "W 2.57 -0.35 -2.72", "N 1.10 4.16 -2.55", "N 4.16 1.10 -2.55", "N -4.99 -1.93 -2.54", "N -1.93 -4.98 -2.54", "N 1.12 -1.95 -2.53", "N -1.96 1.13 -2.53"]}}, "lone_adatom": {"binding_against_the_free_atom_eV": {"PBEsol": 4.2, "r²SCAN+rVV10": 4.22, "RPBE": 3.11}, "in_PBEsol": {"each_atom's_nearest_in_the_slab_ang": ["W 2.79, W 2.79, W 2.84, W 2.84"], "heights_over_the_clean_slab's_highest_atom_but_H_ang": [1.56], "largest_move_of_a_slab_atom_but_H_ang": 0.05, "bader_charge_e": -0.61, "atoms'_Hirshfeld_moments_muB": [0.0], "moment_of_the_cell_muB": 0.0, "work_function_eV": 4.18}}, "free_atom's_unpaired_electrons": {"PBEsol": 1.0, "r²SCAN+rVV10": 1.0, "RPBE": 1.0}, "bulk_metal_cohesive_energy_eV": {"PBEsol": 3.73, "r²SCAN+rVV10": 3.82, "RPBE": 2.46}, "clean_slab_in_PBEsol": {"work_function_eV": 4.0}, "other_runs": "Those of the lone adatom, the clean slab and the other references are in this pair's record of two atoms, and each smaller cluster's in its own.", "notes_on_the_results": {"doubts": ["The clean slab is magnetic in r²SCAN+rVV10, which may be an artefact, and the energies there include whatever of that magnetism the metal quenches."]}, "run_times": ["relaxations with a learned potential, and not DFT, 4 runs (100 atoms): 2 to 22 s each on one shared H100.", "search for a cluster's structures on the learned potential PET-MAD-S v1.6.0 (100 atoms): 725 s on 8 vCPUs (Intel Xeon).", "search for a cluster's structures on the learned potential PET-OMat-S v1.0.0 (100 atoms): 306 s on 8 vCPUs (Intel Xeon).", "PBEsol points of a first look at a cluster, in the DFT code, 3 runs (100 atoms): 88 to 251 s each on 8 vCPUs (AMD EPYC, Intel Xeon).", "PBEsol points of a first look at a cluster (first steps chosen on PET-MAD-S v1.6.0, corrected to them), in the DFT code, 2 runs (100 atoms): 94 to 119 s each on 8 vCPUs (AMD EPYC).", "PBEsol points of a first look at a cluster (first steps chosen on PET-OMat-S v1.0.0, corrected to them), in the DFT code, 5 runs (100 atoms): 85 to 284 s each on 8 vCPUs (AMD EPYC, Intel Xeon).", "PBEsol points that relax a cluster (first steps chosen on PET-OMat-S v1.0.0, corrected to them), in the DFT code, 4 runs (100 atoms): 149 to 440 s each on 8 vCPUs (AMD EPYC 9755, Intel Xeon).", "PBEsol points that relax a cluster (first steps chosen on PET-MAD-S v1.6.0, corrected to them), in the DFT code (100 atoms): 297 s on 8 vCPUs (Intel Xeon).", "PBEsol points that relax a cluster, with the search for lower states, in the DFT code, 2 runs (100 atoms): 337 to 441 s each on 32 vCPUs (AMD EPYC).", "PBEsol points that relax a cluster, with the search for lower states (first steps chosen on PET-OMat-S v1.0.0, corrected to them), in the DFT code, 3 runs (100 atoms): 427 to 1,404 s each on 32 vCPUs (AMD EPYC, Intel Xeon).", "r²SCAN+rVV10 points that relax a cluster, with the search for lower states, in the DFT code (100 atoms): 3,268 s on 32 vCPUs (AMD EPYC 9755).", "RPBE points that relax a cluster, with the search for lower states, in the DFT code (100 atoms): 2,121 s on 32 vCPUs (Intel Xeon).", "PBEsol single points of a cluster lifted off its slab, with the search for lower states, in the DFT code, 2 runs (4 atoms): 16 to 34 s each on 8 vCPUs (AMD EPYC, Intel Xeon).", "r²SCAN+rVV10 points that relax a cluster, with the search for lower states (first steps chosen on PET-OMat-S v1.0.0, corrected to them), in the DFT code (100 atoms): 5,420 s on 32 vCPUs (Intel Xeon).", "RPBE points that relax a cluster, with the search for lower states (first steps chosen on PET-OMat-S v1.0.0, corrected to them), in the DFT code (100 atoms): 416 s on 32 vCPUs (AMD EPYC)."]}